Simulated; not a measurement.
{"formula": "TlRa2SbO6", "space_group": "Fm-3m", "property": "orbital make-up of the electronic states", "method": {"name": "r²SCAN, with Löwdin's projections of the states", "program": "our DFT code", "known_error": "In our tests on 61 crystals, our DFT code and VASP agreed within 0.05 eV on a centre and 1 point on a share nine times in ten, but another choice of orbitals often changes a share by 10 to 60% of itself, and typically moves a centre by 0.1 eV, or by 0.3 for an early metal's d and 0.7 for a metal's p."}, "notes": ["Our DFT code projects the states on free atoms' orbitals, made orthogonal by Löwdin's method, and our own script averages over energy, so counts and shares are approximate.", "A shell's centre is the mean energy of the middle 80% of its filled states, over all its element's atoms, and its marks are the means around their 10% and 90% points. Its count includes its share of the bonds, so a formally empty shell has one too.", "What a shell has below the lowest energy that is counted, as in the 2s bands of N, O and F, is left out, so its count can be short.", "Energies are from the Fermi level, and states are counted down to −12 eV, or −17 for Tl 6s and Sb 5s. A shell may have gaps between its marks, so its centre is a mean and needn't be a level. Weight in a distant band can pull a mark far out, and the centre too.", "Densities of states are of both spins, and are converged to about 5%, except beside narrow peaks and in dips. Those at the Fermi level are averaged over about 0.1 eV, so beside a steep edge they take in its tail.", "The rest of the states lies in shells that aren't named, such as most elements' outer s, or in no orbital, as between the atoms. Most metals' empty p shells aren't projected on, so their neighbours' counts and shares take in part of that weight.", "The empty d shell of Ra is projected on for the shares, and not for the counts.", "The d shell of Ra is wide enough to take in part of the neighbours' states, so its weight at the Fermi level can be too high.", "These states are calculated without spin–orbit coupling, which would split Sb 5p and Tl 6p.", "The remaining notes are on the crystal's structure and ground state.", "Nearly all the compounds of Ra from which the hull is built are copies of like elements' compounds, so a missing competing phase is likelier than usual."], "caution": "Some of these results are doubtful; see the notes after them.", "values": {"filled_shells": {"Tl 6s": {"electrons_per_atom": 0.8, "centre_eV": -5.85, "lower_mark_eV": -9.9, "upper_mark_eV": -2.6}, "Tl 6p": {"electrons_per_atom": 0.8, "centre_eV": -3.67, "lower_mark_eV": -8.5, "upper_mark_eV": -1.1}, "Sb 5s": {"electrons_per_atom": 0.7, "centre_eV": -7.41, "lower_mark_eV": -9.6, "upper_mark_eV": -5.3}, "Sb 5p": {"electrons_per_atom": 1.1, "centre_eV": -4.05, "lower_mark_eV": -7.2, "upper_mark_eV": -2.1}, "O 2p": {"electrons_per_atom": 5.2, "centre_eV": -1.51, "lower_mark_eV": -5.3, "upper_mark_eV": -0.3}}, "states_at_the_fermi_level_per_eV_per_atom": 0.016, "mean_states_per_eV_per_atom_in_ranges_from_the_fermi_level": {"−1.5 to 0 eV": 1.31, "−0.3 to 0 eV": 1.11, "0 to 0.3 eV": 0.002, "0 to 1.5 eV": 0.01}, "shares_at_the_fermi_level_percent": {"O 2p": 97, "Ra 6d": 1, "the rest": 1}, "states_at_the_fermi_level_per_eV_per_atom_of_its_element": {"Tl 6s": 0.0, "Tl 6p": 0.0, "Ra 6d": 0.001, "Sb 5s": 0.0, "Sb 5p": 0.0, "O 2p": 0.027}}, "structure": {"cell": {"a": 8.519}, "sites": [["Tl", "4a", 0, 0, 0], ["Ra", "8c", 0.25, 0.25, 0.25], ["Sb", "4b", 0.5, 0.5, 0.5], ["O", "24e", 0.2651, 0, 0]], "relaxed_in": "r²SCAN", "starting_structure": "a guess, made by putting other elements into another crystal's structure, with its cell estimated from like compounds, by learned potentials and a fit to DFT's volumes"}, "ground_state": {"method": "r²SCAN", "program": "our DFT code", "energy_above_hull_meV_per_atom": 0, "magnetic_order": "none"}, "notes_on_the_results": {"notes": ["Averaged over about 0.1 eV, the curve that gives the ranges' means has 0.337 at its own Fermi level, so the figures at the Fermi level depend much on how the states are smeared and sampled.", "Within 1.5 eV of the Fermi level the density of states, per eV and atom and averaged over about 0.1 eV, is highest (1.86) at −0.40 eV. It stays above half of that from −0.62 to −0.12 eV. Within 1.5 eV of the Fermi level it is lowest (0.004) at +0.25 eV.", "The remaining notes are on the crystal's structure and ground state.", "The ground state's bands, in r²SCAN, touch or overlap only slightly, and that functional can close a real gap."]}, "run_times": {"this_property": ["Our DFT code, r²SCAN single point with density of states, 2 runs (10 atoms, 7×7×7 k-mesh, 14×14×14 k-mesh for the density of states): 39 s each on 4 vCPUs (Intel Xeon).", "Of these, the runs added for the analysis of the shells (methods run: r²SCAN) used 2.6 vCPU-minutes.", "Of these, the runs added for the analysis of the Fermi level (methods run: r²SCAN) used 2.6 vCPU-minutes.", "A calculation may also rest on runs that weren't added for it."]}}